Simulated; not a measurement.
{"capacitor": "A film of polar (Pca2₁) Hf₀.₅Zr₀.₅O₂ (001), 8 cation planes thick, at the polar bulk's lattice, between Mo(110) electrodes, polarised upwards, with one added H atom between cation planes 3 and 4", "model": "It's a periodic stack at 0 K, which starts as one domain with abrupt, coherent interfaces, though the search may move their outermost anions. One slab of the electrode joins the film's top to the next image's bottom, which shorts the capacitor. The cell's area is 79.2 Å², each plane has 6 of the film's cations, and the electrodes are strained onto it. The alloy is one ordered arrangement, with the same composition in every layer, so its gap can differ from a random alloy's. Unless a change is named, the film starts stoichiometric, with each face ending in half of a plane of O, one for each outermost cation. Polarisation is counted from the cubic fluorite's, with every O kept between its two planes of cations.", "method": "Plane-wave PAW DFT in VASP 6.6.1 at 520 eV, with 2 irreducible k-points, Gaussian smearing of 0.15 eV and no spin. For each face the learned potential PET-MAD proposed structures, from a basin-hopping search of the registry and the outermost atoms' places, at one orientation of the electrode. Where it found several low ones, they were ranked by three DFT steps each, in a film of 6 cation planes whose middle was held as in the bulk. The whole stack's atoms and its third cell vector were then relaxed in r²SCAN+rVV10, with PET-MAD proposing the steps. Every other method is a single point on that structure. In that relaxed stack PET-MAD tried 24 places for the atom. After three DFT steps its best starts had 0.00 eV and 0.02 eV over the one that was relaxed in r²SCAN+rVV10, as a neutral cell. The defect repeats every 79 Å² (1.3×10¹⁴ cm⁻²), with its nearest image 5.2 Å away. A defect can trade electrons with the electrodes, and a charged one is then a sheet of charge, which can cost more than a dilute one would. The H comes from H₂ at 0 K, with no zero-point energy or correction of the molecule's binding. Where atoms took each other's sites, the defect is given where it ended. The bands' shifts are those of the electrostatic potential at the cations. A barrier is the distance from the Fermi level to the film's band edge, extrapolated to its outermost cations along the straight line of the electrostatic potential at its middle's atoms, whose slope is the field. In a polar (001) fluorite that line is fitted with a tail from each face, which falls to 31% a plane, so its field is the one that the middle would have without the faces' distortions. r²SCAN+rVV10's edges are those of a crystal that repeats the film's middle, on a Γ-centred mesh and without spin–orbit coupling. A layer's offset is null where it lacks a fifth or more of the bulk's anions.", "known_errors": "These energies have no measured values to be checked against. Faces of nearly the same energy can have very different barriers, and the search can miss a lower one. Between HfO₂, Hf₀.₅Zr₀.₅O₂ and ZrO₂ on one electrode, beyond the usual shift between those films, 30% of the barriers differed by over 0.25 eV (14% of their mean), and the worst by 2.5 eV, which can reverse the change on switching. So such a difference may come from the face that was found, and not from the film or electrode.", "numerical_checks": "The relaxation took 7 DFT points, and left a largest force of 0.027 eV/Å. A single point with spin ended with no moment over 0.05 µB.", "the_film's_bulk": {"lattice": "stress-free", "atoms_in_its_cell": 12, "that_cell's_r²SCAN+rVV10_edges_A": [5.245, 5.035, 5.057], "angles_deg": [90.0, 90.0, 90.0], "gaps_eV": {"r²SCAN+rVV10": 4.59, "PBEsol": 4.03, "LDA": 3.97, "RPBE": 4.14, "TASK": 5.33, "HSE06": 5.75}, "the_polar_phase's_r²SCAN+rVV10_polarisation_across_the_film_uC_per_cm2": 54.7, "its_PBEsol_optical_permittivity": 5.22}, "the_electrodes": {"crystal": "bcc Mo", "face": "Mo(110)", "r²SCAN+rVV10_bulk_a_b_c_A": [3.14, 3.14, 3.14], "principal_strains_to_fit_the_film_percent": [2.6, 0.7], "atomic_planes": 5, "atoms_in_its_first_plane": {"Mo": 11}}, "energy_to_make_it_eV": {"r²SCAN+rVV10": 1.22, "PBEsol": 1.02, "LDA": 0.84, "RPBE": 1.47, "the_methods_agree_in_sign": "yes", "PBEsol_on_a_finer_k-mesh": 1.0}, "without_the_defect": {"outcome": "It stays polar, with 98% of the bulk's polarisation across its middle.", "r²SCAN+rVV10_barriers_at_the_bottom_and_top_eV": {"for_electrons": [1.57, 1.49], "for_holes": [3.03, 3.11]}, "r²SCAN+rVV10_upward_field_MV_per_cm": -0.4}, "r²SCAN+rVV10_surroundings": {"the_moved_or_added_atom": {"height_above_the_bottom_cation_plane_A": 5.4, "its_nearest_atoms_A": "O 0.97; O 1.94; O 2.27; Hf 2.40; Hf 2.48; O 2.51; O 2.51; O 2.51", "Bader_charge_e": 0.58}, "electrons_that_the_electrode's_own_atoms_gain_at_the_bottom_and_top_by_Bader": [0.16, 0.09], "cation_planes_from_the_bottom": {"height_A": [0.0, 2.49, 5.06, 7.64, 10.16, 12.68, 15.2, 17.68], "cations'_offset_above_their_layer's_anions_A": [null, 0.21, 0.26, 0.31, 0.31, 0.32, 0.31, null], "that_offset_in_the_bulk_A": [0.29, 0.29, 0.29, 0.29, 0.29, 0.29, 0.29, 0.29], "states_at_the_Fermi_level_per_eV_and_cation": [0.11, 0.0075, 0.00044, 3.6e-05, 5.9e-05, 0.00071, 0.0088, 0.16], "cations'_mean_Bader_charge_e": [2.43, 2.67, 2.67, 2.67, 2.67, 2.67, 2.66, 2.25], "that_offset_without_the_defect_A": [null, 0.27, 0.28, 0.28, 0.29, 0.29, 0.28, null], "the_defect's_shift_of_the_bands_against_the_Fermi_level_eV": [-0.11, -0.25, -0.33, -0.32, -0.24, -0.15, -0.08, -0.01]}}, "r²SCAN+rVV10_structure": {"formula": "O96Hf24Zr24Mo55H1", "cell_A": [[5.245, 0.0, 0.0], [0.005, 15.105, 0.0], [1.423, 2.72, 31.655]], "only_these_atoms_are_printed": "those within 4.5 Å of the defect", "atoms_x_y_z_A": "Zr 2.72 5.03 2.45; Hf 0.18 7.67 2.52; O 4.50 6.03 3.29; O 4.56 11.03 3.30; O 1.89 6.64 3.35; O 1.06 3.90 3.67; O 3.68 3.67 3.77; O 3.83 8.67 3.78; O 1.19 9.01 3.81; Hf 4.97 4.81 4.96; Zr 2.50 7.70 5.05; Hf 5.09 10.05 5.07; H 5.12 7.24 5.40; O 0.57 6.67 5.74; O 3.28 5.97 5.76; O 3.33 10.97 5.79; O 1.32 4.05 6.26; O 3.96 3.56 6.31; O 4.10 8.61 6.32; O 1.41 8.98 6.36; Zr 2.77 4.99 7.59; Zr 2.78 10.05 7.62; Hf 0.16 7.73 7.73; O 1.91 6.73 8.26; O 4.53 6.00 8.30; O 3.85 8.67 8.89; O 1.22 9.09 8.91"}, "run_times": ["r²SCAN+rVV10 relaxation of the film's bulk crystal in VASP (12 atoms): 974 s on 32 vCPUs (AMD EPYC).", "r²SCAN+rVV10, PBEsol, LDA, RPBE, TASK band edges of the film's bulk crystal in VASP (12 atoms): 110 s on 32 vCPUs (AMD EPYC).", "HSE06 band edges of the film's bulk crystal in VASP (12 atoms): 2,856 s on 32 vCPUs (AMD EPYC).", "r²SCAN+rVV10 Berry phases and PBEsol optical permittivity of the film's bulk crystal in VASP (12 atoms): 1,084 s on 32 vCPUs (AMD EPYC).", "r²SCAN+rVV10 relaxation of an electrode's bulk crystal in VASP (2 atoms): 164 s on 16 vCPUs (AMD EPYC).", "r²SCAN+rVV10 relaxation and single points of a molecule in VASP (2 atoms): 117 s on 16 vCPUs (AMD EPYC).", "search for an interface's structure with the learned potential PET-MAD, 2 runs (127 atoms): 973 to 1,125 s each on 32 vCPUs (AMD EPYC).", "first relaxation of a capacitor with the learned potential PET-MAD, 8 runs (163 to 199 atoms): 22 to 30 s each on 8 vCPUs (AMD EPYC).", "r²SCAN+rVV10 relaxation of a capacitor in VASP, with steps from PET-MAD, 11 runs (163 to 200 atoms): 1,521 to 8,016 s each on 32 vCPUs (AMD EPYC, Intel Xeon).", "search for a defect's site with the learned potential PET-MAD (199 atoms): 105 s on 32 vCPUs (Intel Xeon).", "r²SCAN+rVV10 single point of a capacitor in VASP, with Bader charges by critic2, 2 runs (199 to 200 atoms): 2,072 to 2,092 s each on 32 vCPUs (AMD EPYC, Intel Xeon).", "PBEsol, LDA, RPBE single points of a capacitor in VASP, 2 runs (199 to 200 atoms): 1,540 to 2,089 s each on 32 vCPUs (AMD EPYC).", "PBEsol single point of a capacitor in VASP, 2 runs (199 to 200 atoms): 1,332 to 2,923 s each on 32 vCPUs (AMD EPYC).", "r²SCAN+rVV10 single point of a capacitor with spin in VASP, 2 runs (199 to 200 atoms): 4,332 to 4,545 s each on 32 vCPUs (AMD EPYC).", "TASK single point of a capacitor in VASP (199 atoms): 3,344 s on 32 vCPUs (AMD EPYC).", "r²SCAN+rVV10 band edges and Berry phase of a crystal that repeats the film's middle in VASP (12 atoms): 83 s on 32 vCPUs (AMD EPYC)."]}